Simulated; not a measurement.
{"material": "Ia-3 La₂O₃(110) on P-4m2 AlInP₂(112) [zincblende (110)]", "family": "junctions of semiconductors and insulators", "design": {"substrate": "AlInP2", "film": "La2O3 Ia-3", "fit": 1}, "method": "One abrupt interface between two stoichiometric slabs in vacuum, at 0 K, with the film strained to the substrate. Indices are on the axes of each space group's standard setting. Each crystal was relaxed beforehand in r²SCAN+rVV10 in VASP. The learned potential PET-MAD ranked its faces and endings, and with D3 chose the arrangement, and but for magnetic metals and some other magnets set the film's thinning and inner displacements and each slab's far face, which DFT holds as they are. r²SCAN+rVV10 in our DFT code (PAW, 480 eV, dipole correction) relaxed up to 6 Å on each side of the interface, and the same atoms of each slab alone, for up to three pairs of endings. The values are those of the pair with the highest work of separation less the cost of its two cuts, which is the potential's less what the bare slabs gain in DFT. Band edges are those of the unstrained bulk crystals in HSE06, plus any spin–orbit shift from r²SCAN in VASP, lined up by the atoms' potentials in each slab's middle, and followed to the interface along any field there.", "check_against_measurements": {"summary": "The valence offsets were compared with published measurements on 103 pairs, whatever face was measured, and the conduction offsets on 40, many of them derived from measured gaps. They were 0.91 and 0.93 eV off (root mean square). Half of the valence offsets were within 0.38 eV, but 19 missed by over 1 eV, and the worst by 3.9 eV. Sorted afterwards, those with a face that is said to be made neutral by a partly filled plane, or with a warning of a field, did no better than predicting no change, and those with a gap of over 6 eV were about 1.2 eV off. The work and the dipole are unchecked. About a fifth of the library was added after this comparison: most of its magnets, ordered alloys and semimetals, every crystal of over 24 atoms, and those with Pr, Nd or a noble gas.", "properties": {"valence offset": {"bar": "missed, with a mean error in a change of 0.92 eV, against a bar of 0.35 and 1.76 for predicting no change", "least_change_taken_as_resolved": "0.95 eV"}, "conduction offset": {"bar": "missed, with a mean error in a change of 0.70 eV, against a bar of 0.35 and 1.42 for predicting no change", "least_change_taken_as_resolved": "0.95 eV"}}}, "warnings": ["AlInP₂ is a small ordered cell, which stands for a crystal whose mixed atoms are usually disordered. Its gap and band edges may differ from a random one's by a few tenths of an eV.", "Only those faces of La₂O₃ that have small cells were tried, so it may have one of lower energy.", "Nothing tests how far the two crystals would react in time, or whether this interface could be grown. Other faces, endings or oxygen contents can give very different values."], "caution": "Some of these results are doubtful; see the notes after them.", "substrate": {"formula": "AlInP2", "space_group": "P-4m2", "lattice_lengths_A": [4.0, 4.0, 5.688], "face": "(112)", "cells_in_the_ending": 1, "outer_planes_before_relaxing": "AlInP₂, AlInP₂ at 2.1 Å", "on_the_relaxed_bare_face": "each element's outermost atom lies at a depth of 0.0 Å for P, 0.7 Å for In and 0.8 Å for Al", "hse06_gap_eV": 2.19, "r2scan_rvv10_gap_without_spin_orbit_coupling_eV": 1.84, "spin_orbit_coupling_included": true, "bare_ionisation_energy_eV": 5.84, "bare_electron_affinity_eV": 3.65}, "film": {"formula": "La2O3", "space_group": "Ia-3", "lattice_lengths_A": [11.335, 11.335, 11.335], "face": "(110)", "cells_in_the_ending": 1, "outer_planes_before_relaxing": "La₃O₄, LaO₂ at 0.4 Å, LaO₃ at 2.0 Å, La₃O₃ at 2.4 Å", "on_the_relaxed_bare_face": "each element's outermost atom lies at a depth of 0.0 Å for La and 0.0 Å for O", "note": "The lattice lengths are the unstrained crystal's, and the bare levels the strained film's.", "hse06_gap_eV": 4.91, "r2scan_rvv10_gap_without_spin_orbit_coupling_eV": 3.78, "spin_orbit_coupling_included": true, "bare_ionisation_energy_eV": 5.04, "bare_electron_affinity_eV": 0.13}, "fit": "1 cell of La₂O₃(110) on 2 of AlInP₂(112), with [1-1-1] along [20-1], in 90.7 Å² and 172 atoms; the film is strained by +0.1% and −0.2% in the plane and +0.1% along its normal", "values": {"valence_offset_eV": -2.24, "conduction_offset_eV": 0.49, "work_of_separation_J_per_m2": 1.65, "shortest_distance_across_A": 1.77, "interface_dipole_eV": -3.03, "alignment": "straddling (type I), with the lower conduction edge in AlInP₂ and the higher valence edge in AlInP₂"}, "standard_errors": {}, "definitions": {"valence_offset_eV": "The film's valence edge less the substrate's.", "conduction_offset_eV": "The film's conduction edge less the substrate's.", "work_of_separation_J_per_m2": "The energy to part the interface into two relaxed slabs, with the film still strained.", "shortest_distance_across_A": "The shortest distance between an atom of the substrate and one of the film.", "interface_dipole_eV": "How far joining raises the film's levels against the substrate's, from where a common vacuum level puts them."}, "search": ["the learned potential PET-MAD, with D3's dispersion, relaxed 64 placings of 2 pairs of endings, and has a work of separation of 1.61 J/m² for this one", "AlInP₂ ends, before relaxing and in one cell of its face, in AlInP₂, AlInP₂ at 2.1 Å", "La₂O₃ ends, before relaxing and in one cell of its face, in La₃O₄, LaO₂ at 0.4 Å, LaO₃ at 2.0 Å, La₃O₃ at 2.4 Å", "AlInP₂'s indices are on its ordered cell's axes, and its (112) is the (110) face of its parent zincblende"], "other_endings": ["in the same DFT with La₂O₃ ending in LaO₃, La₃O₃ at 0.4 Å, La₃O₄ at 2.2 Å, LaO₂ at 2.5 Å, which ranks 0.09 J/m² behind: valence offset −2.00 eV, conduction offset +0.72 eV, dipole −2.67 eV and work of separation 1.56 J/m², with a bare ionisation energy of 5.17 eV for La₂O₃ and O–Al nearest across (its joined cell's furthest atom, of O, moved 0.66 Å)"], "bonding": "shortest distance across 1.77 Å (O–Al, the film's atom first); contacts within 1.17 times their covalent radii and 0.7 Å of both atoms' shortest: O–Al 2.2 per nm² at 1.77–1.79 Å, O–In 2.2 per nm² at 2.13–2.23 Å, La–P 5.5 per nm² at 2.90–3.59 Å", "structure": {"cell_A": [[5.656, 8.022, 0.0], [-5.656, 8.022, 0.0], [0.0, 0.0, 50.4]], "symbols": "P In Al P P In Al P P In Al P P In Al P P In Al P P In Al P P In Al P P In Al P P In Al P P In Al P P In Al P P In Al P P In Al P P In Al P P In Al P P In Al P P In Al P P In Al P O La O O La La O O La O La O O O La La O O O La O La O O La La O O La O La O O O La La O O O La O La O O La La O O La O La O O O La La O O O La O La O O La La O O La O La O O O La La O O O La O La O O La La O O La O La O O O La La O O O La", "substrate_atoms": 72, "positions_from_the_learned_potential_A": [[-1.48, 13.87, 7.02], [-0.39, 7.99, 7.7], [-0.42, 11.93, 7.75], [-1.68, 10.06, 7.18], [1.39, 3.85, 9.22], [2.83, 5.94, 9.2], [-2.84, 9.97, 9.24], [-4.23, 8.04, 9.41], [-1.43, 9.88, 11.2], [-0.03, 3.96, 11.34], [-0.02, 7.96, 11.33], [4.2, 6.05, 11.37], [1.41, 7.88, 13.22], [-2.83, 9.97, 13.31], [2.83, 5.96, 13.31], [1.41, 4.05, 13.4], [-1.41, 13.9, 15.23], [-0.0, 7.98, 15.32], [-0.0, 3.97, 15.32], [-1.41, 10.07, 15.41], [1.41, 3.89, 17.23], [2.83, 5.98, 17.32], [-2.83, 9.99, 17.32], [-4.24, 8.08, 17.41], [-1.41, 9.9, 19.21], [-0.01, 3.97, 19.32], [0.01, 8.0, 19.32], [-1.37, 14.09, 19.37], [1.45, 7.96, 21.23], [-2.83, 9.99, 21.28], [2.83, 6.01, 21.22], [1.45, 4.09, 21.36], [4.02, 5.9, 23.2], [5.47, 7.9, 23.23], [0.06, 4.09, 23.28], [-1.48, 10.03, 23.39], [-1.48, 5.84, 7.02], [5.26, 7.99, 7.7], [-0.42, 3.91, 7.75], [3.98, 10.06, 7.18], [1.39, 11.87, 9.22], [-2.83, 5.94, 9.2], [2.82, 9.97, 9.24], [1.42, 8.04, 9.41], [4.22, 9.88, 11.2], [-0.03, 11.98, 11.34], [-0.02, 15.98, 11.33], [-1.46, 6.05, 11.37], [-4.24, 7.88, 13.22], [2.83, 9.97, 13.31], [-2.83, 5.96, 13.31], [1.41, 12.07, 13.4], [-1.41, 5.88, 15.23], [-0.0, 16.0, 15.32], [-0.0, 11.99, 15.32], [-1.41, 2.05, 15.41], [1.41, 11.91, 17.23], [-2.83, 5.98, 17.32], [2.83, 9.99, 17.32], [1.41, 8.08, 17.41], [4.23, 9.9, 19.24], [0.04, 11.98, 19.38], [0.01, 16.02, 19.33], [-1.41, 6.07, 19.41], [-4.24, 7.87, 21.26], [2.93, 10.05, 21.4], [-2.86, 5.93, 21.29], [1.37, 12.06, 21.58], [-1.51, 5.82, 23.2], [-0.22, 7.91, 23.12], [-0.31, 12.04, 23.39], [-1.22, 2.12, 23.45], [0.77, 6.16, 43.38], [-0.52, 11.76, 43.32], [0.95, 9.97, 43.31], [0.19, 2.16, 43.17], [-0.54, 8.04, 43.1], [5.08, 8.07, 43.12], [-1.47, 13.92, 43.09], [-2.11, 6.3, 42.84], [-0.6, 4.36, 42.93], [-1.94, 10.13, 42.77], [2.28, 6.22, 41.6], [-4.74, 7.85, 41.44], [0.54, 12.12, 41.35], [3.64, 8.33, 41.39], [1.94, 10.06, 41.21], [-3.77, 10.09, 41.31], [-2.07, 3.79, 41.12], [0.58, 7.97, 41.07], [0.93, 4.28, 41.12], [-3.42, 5.84, 41.0], [-2.1, 10.14, 39.52], [5.03, 7.83, 39.42], [3.45, 5.9, 39.45], [-1.77, 6.21, 39.29], [-0.61, 4.06, 39.21], [-0.64, 12.06, 39.22], [0.52, 1.9, 39.16], [0.94, 10.23, 39.0], [-0.63, 8.29, 39.0], [0.81, 14.04, 38.92], [-3.46, 10.3, 37.46], [-2.21, 3.84, 37.39], [3.87, 8.16, 37.38], [0.82, 4.35, 37.3], [2.52, 6.05, 37.23], [-3.14, 6.05, 37.23], [0.82, 7.76, 37.17], [-1.78, 11.99, 37.09], [-2.21, 8.27, 37.08], [2.19, 9.84, 37.0], [0.82, 14.15, 35.53], [-0.64, 3.82, 35.46], [0.95, 1.89, 35.44], [0.51, 10.21, 35.32], [5.02, 8.06, 35.23], [-0.63, 8.06, 35.23], [-1.79, 5.91, 35.14], [3.44, 6.21, 35.02], [-0.63, 12.31, 35.0], [3.57, 10.0, 34.93], [-3.46, 6.29, 33.45], [0.94, 7.86, 33.38], [0.52, 4.14, 33.37], [-2.09, 8.37, 33.29], [-3.78, 10.08, 33.22], [1.87, 10.07, 33.22], [-2.08, 11.78, 33.15], [-5.14, 7.97, 33.08], [0.94, 12.29, 33.07], [2.19, 5.83, 32.99], [3.57, 10.14, 31.51], [-0.64, 7.84, 31.44], [-2.21, 5.9, 31.43], [3.87, 6.21, 31.3], [-0.63, 12.08, 31.21], [-0.63, 4.05, 31.21], [0.52, 9.93, 31.12], [0.95, 2.21, 31.0], [5.03, 8.29, 30.99], [0.82, 6.0, 30.91], [2.19, 10.28, 29.38], [-2.19, 11.83, 29.36], [-1.79, 8.16, 29.37], [0.8, 12.36, 29.24], [-3.18, 6.05, 29.26], [2.5, 6.05, 29.24], [-4.83, 7.76, 29.18], [-1.76, 3.99, 29.11], [3.44, 8.25, 29.1], [-3.47, 9.83, 29.02], [0.77, 6.06, 27.53], [-0.67, 11.79, 27.41], [0.8, 9.89, 27.44], [0.52, 2.17, 27.26], [-0.68, 8.04, 27.2], [4.98, 8.02, 27.23], [3.9, 5.84, 27.19], [-2.34, 6.34, 27.04], [-0.73, 4.21, 27.01], [-2.2, 9.98, 26.91], [2.19, 6.26, 25.55], [-4.76, 7.82, 25.19], [0.38, 12.1, 25.03], [3.19, 8.31, 25.94], [1.88, 9.97, 25.23], [-3.84, 10.0, 25.29], [2.93, 11.77, 26.13], [0.56, 7.89, 25.11], [0.92, 4.16, 24.84], [-3.59, 5.72, 25.23]], "relaxed_positions_A": [[-1.48, 13.87, 7.02], [-0.39, 7.99, 7.7], [-0.42, 11.93, 7.75], [-1.68, 10.06, 7.18], [1.39, 3.85, 9.22], [2.83, 5.94, 9.2], [-2.84, 9.97, 9.24], [-4.23, 8.04, 9.41], [-1.43, 9.88, 11.2], [-0.03, 3.96, 11.34], [-0.02, 7.96, 11.33], [4.2, 6.05, 11.37], [1.41, 7.88, 13.22], [-2.83, 9.97, 13.31], [2.83, 5.96, 13.31], [1.41, 4.05, 13.4], [-1.41, 13.9, 15.23], [0.0, 7.98, 15.32], [0.0, 3.97, 15.32], [-1.41, 10.07, 15.41], [1.41, 3.89, 17.23], [2.83, 5.98, 17.32], [-2.83, 9.99, 17.32], [-4.24, 8.08, 17.41], [-1.41, 9.9, 19.21], [-0.01, 3.97, 19.32], [0.01, 8.0, 19.33], [-1.38, 14.09, 19.37], [1.45, 7.95, 21.25], [-2.84, 9.99, 21.28], [2.82, 6.01, 21.23], [1.44, 4.1, 21.38], [4.01, 5.89, 23.23], [5.45, 7.9, 23.25], [0.04, 4.09, 23.3], [-1.5, 10.04, 23.4], [-1.48, 5.84, 7.02], [5.26, 7.99, 7.7], [-0.42, 3.91, 7.75], [3.98, 10.06, 7.18], [1.39, 11.87, 9.22], [-2.83, 5.94, 9.2], [2.82, 9.97, 9.24], [1.42, 8.04, 9.41], [4.22, 9.88, 11.2], [-0.03, 11.98, 11.34], [-0.02, 15.98, 11.33], [-1.46, 6.05, 11.37], [-4.24, 7.88, 13.22], [2.83, 9.97, 13.31], [-2.83, 5.96, 13.31], [1.41, 12.07, 13.4], [-1.41, 5.88, 15.23], [0.0, 16.0, 15.32], [0.0, 11.99, 15.32], [-1.41, 2.05, 15.41], [1.41, 11.91, 17.23], [-2.83, 5.98, 17.32], [2.83, 9.99, 17.32], [1.41, 8.08, 17.41], [4.24, 9.9, 19.23], [0.03, 11.98, 19.38], [0.01, 16.01, 19.33], [-1.41, 6.07, 19.41], [-4.25, 7.87, 21.27], [2.92, 10.05, 21.38], [-2.87, 5.93, 21.29], [1.36, 12.07, 21.56], [-1.54, 5.82, 23.22], [-0.24, 7.91, 23.13], [-0.3, 12.03, 23.37], [-1.25, 2.13, 23.46], [0.78, 6.16, 43.43], [-0.51, 11.76, 43.37], [0.96, 9.97, 43.36], [0.2, 2.16, 43.22], [-0.53, 8.04, 43.15], [5.09, 8.07, 43.16], [-1.46, 13.92, 43.14], [-2.1, 6.3, 42.89], [-0.59, 4.36, 42.98], [-1.93, 10.14, 42.82], [2.3, 6.22, 41.64], [-4.73, 7.85, 41.48], [0.55, 12.12, 41.4], [3.65, 8.33, 41.44], [1.95, 10.06, 41.26], [-3.76, 10.1, 41.36], [-2.06, 3.79, 41.16], [0.59, 7.97, 41.12], [0.94, 4.28, 41.17], [-3.4, 5.85, 41.05], [-2.09, 10.14, 39.57], [5.04, 7.84, 39.47], [3.46, 5.9, 39.5], [-1.76, 6.21, 39.34], [-0.6, 4.06, 39.26], [-0.62, 12.06, 39.26], [0.53, 1.91, 39.21], [0.95, 10.23, 39.05], [-0.62, 8.29, 39.05], [0.82, 14.04, 38.97], [-3.45, 10.3, 37.51], [-2.2, 3.84, 37.44], [3.88, 8.16, 37.42], [0.83, 4.35, 37.35], [2.53, 6.06, 37.28], [-3.13, 6.05, 37.28], [0.83, 7.76, 37.21], [-1.77, 11.99, 37.14], [-2.2, 8.28, 37.13], [2.2, 9.84, 37.05], [0.83, 14.16, 35.58], [-0.63, 3.82, 35.51], [0.96, 1.9, 35.49], [0.53, 10.21, 35.37], [5.04, 8.07, 35.28], [-0.62, 8.06, 35.28], [-1.78, 5.92, 35.19], [3.45, 6.22, 35.07], [-0.62, 12.31, 35.05], [3.58, 10.0, 34.98], [-3.45, 6.29, 33.5], [0.96, 7.86, 33.43], [0.53, 4.14, 33.41], [-2.08, 8.37, 33.34], [-3.77, 10.08, 33.27], [1.89, 10.08, 33.27], [-2.07, 11.78, 33.2], [-5.13, 7.97, 33.13], [0.96, 12.29, 33.11], [2.2, 5.84, 33.04], [3.58, 10.14, 31.56], [-0.63, 7.84, 31.49], [-2.2, 5.9, 31.48], [3.88, 6.21, 31.35], [-0.62, 12.08, 31.26], [-0.62, 4.05, 31.26], [0.53, 9.93, 31.17], [0.96, 2.21, 31.05], [5.04, 8.29, 31.04], [0.83, 6.0, 30.96], [2.2, 10.3, 29.41], [-2.18, 11.84, 29.39], [-1.79, 8.16, 29.4], [0.82, 12.36, 29.28], [-3.15, 6.06, 29.29], [2.52, 6.05, 29.27], [-4.82, 7.76, 29.21], [-1.73, 3.99, 29.14], [3.45, 8.25, 29.14], [-3.47, 9.83, 29.04], [0.79, 6.06, 27.54], [-0.66, 11.79, 27.44], [0.8, 9.88, 27.48], [0.53, 2.17, 27.28], [-0.67, 8.04, 27.21], [4.98, 8.02, 27.25], [3.92, 5.84, 27.2], [-2.32, 6.35, 27.05], [-0.73, 4.22, 27.02], [-2.19, 9.99, 26.93], [2.19, 6.27, 25.57], [-4.76, 7.84, 25.19], [0.4, 12.08, 25.0], [3.2, 8.31, 25.96], [1.88, 9.98, 25.24], [-3.84, 10.01, 25.3], [2.9, 11.77, 26.19], [0.57, 7.89, 25.1], [0.9, 4.17, 24.86], [-3.6, 5.72, 25.26]], "largest_force_eV_per_A": 0.033}, "notes_on_the_results": {"warnings": ["The joined cell has rearranged, moving an atom of O in La₂O₃ by 1.2 Å, and another search could end elsewhere."]}, "run_times": ["structure search with the learned potential PET-MAD and D3 (172 atoms): 571 s on 16 vCPUs (AMD EPYC).", "r²SCAN+rVV10 potentials and edges of a bulk crystal in our DFT code, 2 runs (4 to 40 atoms): 5 to 14 s each on 16 vCPUs (AMD EPYC).", "HSE06 band edges of a bulk crystal in our DFT code (4 atoms): 7 s on 16 vCPUs (AMD EPYC).", "HSE06 band edges of a bulk crystal in our DFT code (40 atoms): 18 s on 60 vCPUs (AMD EPYC).", "r²SCAN+rVV10 relaxation of a slab in our DFT code, 5 runs (72 to 172 atoms): 59 to 897 s each on 16 vCPUs (AMD EPYC).", "r²SCAN+rVV10 single point of a slab in our DFT code, 5 runs (72 to 172 atoms): 28 to 128 s each on 16 vCPUs (AMD EPYC)."]}